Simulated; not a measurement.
{"formula": "CsAt2F", "space_group": "P4/mmm", "property": "orbital make-up of the electronic states", "method": {"name": "r²SCAN+rVV10, with Löwdin's projections of the states", "program": "our DFT code", "known_error": "In our tests on 61 crystals, our DFT code and VASP agreed within 0.05 eV on a centre and 1 point on a share nine times in ten, but another choice of orbitals often changes a share by 10 to 60% of itself, and typically moves a centre by 0.1 eV, or by 0.3 for an early metal's d and 0.7 for a metal's p."}, "notes": ["Our DFT code projects the states on free atoms' orbitals, made orthogonal by Löwdin's method, and our own script averages over energy, so counts and shares are approximate.", "A shell's centre is the mean energy of the middle 80% of its filled states, over all its element's atoms, and its marks are the means around their 10% and 90% points. Its count includes its share of the bonds, so a formally empty shell has one too.", "What a shell has below the lowest energy that is counted, as in the 2s bands of N, O and F, is left out, so its count can be short.", "Energies are from the valence-band top, and states are counted down to −12 eV, or −17 for Cs 5p. A shell may have gaps between its marks, so its centre is a mean and needn't be a level. Weight in a distant band can pull a mark far out, and the centre too.", "The shares of the highest filled and the lowest empty state are means over any states that are degenerate with them. Those within 0.3 eV can differ, since a flatter band nearby can outweigh that state.", "The rest of the states lies in shells that aren't named, such as most elements' outer s, or in no orbital, as between the atoms. Most metals' empty p shells aren't projected on, so their neighbours' counts and shares take in part of that weight.", "The empty d shell of Cs isn't projected on, so the other atoms' shares take in part of that weight.", "These states are calculated without spin–orbit coupling, which would split At 6p and Cs 5p, and could mix or swap the make-up of the band edges.", "The remaining notes are on the crystal's structure and ground state.", "Nearly all the compounds of At from which the hull is built are copies of like elements' compounds, so a missing competing phase is likelier than usual.", "Spin–orbit coupling, left out unless a result names it, is strong in At. In our r²SCAN tests it raised four astatides' formation energies by 0.2 eV per At atom, lowered KAtF₄'s by as much, and narrowed the astatides' gaps by up to 0.9 eV.", "The ground state's two gaps alone don't show whether spin–orbit coupling has inverted the bands.", "With spin–orbit coupling a gap in r²SCAN+rVV10 is usually too narrow, unless the bands are inverted, so it needn't be nearer the real one than the gap without."], "caution": "The crystal's structure or ground state is in some doubt; see the notes after the results.", "structure": {"cell": {"a": 4.387, "c": 8.178}, "sites": [["Cs", "1a", 0, 0, 0], ["At", "2h", 0.5, 0.5, 0.3217], ["F", "1c", 0.5, 0.5, 0]], "relaxed_in": "r²SCAN+rVV10", "starting_structure": "a guess, made by putting other elements into another crystal's structure, with its cell estimated from like compounds, by learned potentials and a fit to DFT's volumes"}, "values": {"filled_shells": {"Cs 5p": {"electrons_per_atom": 6.0, "centre_eV": -8.07, "lower_mark_eV": -8.3, "upper_mark_eV": -7.7}, "At 6p": {"electrons_per_atom": 4.9, "centre_eV": -1.92, "lower_mark_eV": -4.0, "upper_mark_eV": -0.5}, "F 2p": {"electrons_per_atom": 5.7, "centre_eV": -3.8, "lower_mark_eV": -5.1, "upper_mark_eV": -2.5}}, "shares_within_0.3_eV_of_the_valence_band_top_percent": {"At 6p": 98, "F 2p": 2, "the rest": 1}, "shares_within_0.3_eV_of_the_conduction_band_bottom_percent": {"At 6p": 79, "F 2p": 2, "the rest": 19}, "shares_of_the_highest_filled_state_percent": {"At 6p": 97, "F 2p": 3}, "shares_of_the_lowest_empty_state_percent": {"At 6p": 76, "the rest": 24}}, "ground_state": {"method": "r²SCAN+rVV10", "program": "our DFT code", "energy_above_hull_meV_per_atom": 30, "magnetic_order": "none"}, "notes_on_the_results": {"notes": ["The highest energy at which Cs 5p holds most of the states is −7.73 eV, and the next band begins 2.20 eV above that.", "The remaining notes are on the crystal's structure and ground state.", "At its size, the gap in r²SCAN+rVV10 is typically 20 to 40% too narrow, by our tests, and can be under half the real one."]}, "run_times": {"this_property": ["Our DFT code, r²SCAN+rVV10 single point with density of states (4 atoms, 108 k-points, 1,183-point k-mesh for the density of states): 34 s on 4 vCPUs (Intel Xeon)."]}}